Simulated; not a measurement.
{"title": "Ordered monolayers of R–PO(OH)₂ (R = 11-hydroxyundecyl) on bare Ta(110)", "method": "Plane-wave PAW DFT in VASP 6.6.1, at 0 K with no vibrations. rev-vdW-DF2 relaxed the structures, and r²SCAN+rVV10, optB88-vdW and BEEF-vdW are single points on those. The three vdW-DFs use VASP's recommended PAW datasets at 500 eV, and r²SCAN+rVV10 harder ones at 600 eV. The single points have real-space projectors, a dipole correction and on a metal a finer mesh of k-points than the relaxations. Smearing is Gaussian, of 0.15 eV on a metal and otherwise 0.03, and energies are extrapolated to none. At each density, rigid molecules with extended chains were packed from random starts, the learned potential PET-MAD-S with D3 relaxed and varied the best of those, and DFT relaxed the lowest few. The free molecule is the lowest of up to four conformers, with its chain extended. A second search on the potential began from the lowest arrangements of the heads and their protons that it had found with ethyl tails.", "known_errors": "This kind of calculation missed our marks against measured monolayers, each of which was compared at its measured density, or else at the one with the lowest energy per molecule. For 33 layers the change of work function was off by 0.5 to 0.6 eV (69 to 87%, by the functional), mostly too negative, which is about as poor as guessing one value. Only 8 of those were measured from a clean face, and there rev-vdW-DF2 was off by 0.4 eV (56%). The tilts of 22 were off by 23° (109%), mostly too large. The thicknesses of 13 were off by 18%, and the densities of 18 by 19%, both mostly too small. The energies are unchecked. A second, harder search of 55 random layers found a packing over 0.1 eV lower for 3 of them, by up to 0.3 eV (16%). It moved their changes of work function, which depend strongly on the packing, by about 0.14 eV (12%) on average, and by up to 1.6 eV. Finer k-points moved 16 layers' energies by at most 0.02 eV (0.3% on average). The layer is a perfect crystal with at most three molecules in its cell, on a flat face. So small a cell can space the heads unevenly, which overstates a layer's crowding. A real layer has disordered chains, domains and pinholes, and may rebuild the face, as thiolates do on Cu, Ag and Au by binding adatoms. The search started from the stated form of the head, with acidic protons free to move, so another form may be lower. No barrier to forming the layer, or to its falling apart, was calculated. The energies leave out the entropy that a gas loses on binding, and any solvent, so they don't by themselves say which density forms. ", "face": {"name": "bare Ta(110)", "made": "The slab was cut from the bulk crystal, with 4 atomic layers. The lowest 2 are held at the bulk's places. It keeps the lattice constants of r²SCAN+rVV10, and was relaxed again in each layer's own cell."}, "molecule": {"formula": "C₁₁H₂₅O₄P", "smiles": "OP(=O)(O)CCCCCCCCCCCO", "R": "11-hydroxyundecyl"}, "equation": "R–PO(OH)₂ → RPO₃H* + ½ H₂", "notation": "* marks what is on the face, and a negative energy is downhill from the clean face and the gas. A tilt is from the face's normal, and the thickness runs from the clean face's highest atom to each molecule's highest, both other than H, and is averaged over the cell's molecules. The change of work function is that of the vacuum level over the face, against that under the slab.", "layers": [{"molecules_per_nm²": 5.21, "area_per_molecule_Å²": 19.2, "molecules_in_the_cell": 2, "k_points": "5×9", "energy_of_the_equation_per_molecule_eV": {"rev-vdW-DF2": -3.82, "r²SCAN+rVV10": -4.09, "optB88-vdW": -4.33, "BEEF-vdW": -3.05}, "energy_per_area_in_rev-vdW-DF2_eV_per_nm²": -19.9, "change_of_work_function_eV": {"rev-vdW-DF2": -1.87, "r²SCAN+rVV10": -2.1, "optB88-vdW": -1.84, "BEEF-vdW": -1.8}, "work_function_of_the_clean_slab_eV": {"rev-vdW-DF2": 5.02, "r²SCAN+rVV10": 5.0, "optB88-vdW": 4.99, "BEEF-vdW": 5.01}, "tilt_of_each_tail_degrees": [18, 14], "thickness_Å": 17.3, "gauche_bonds_within_the_cell's_tails": 0, "each_molecule's_bonds_to_the_face_Å": ["O–Ta 2.13, O–Ta 2.28, O–Ta 2.35", "O–Ta 2.19, O–Ta 2.20"], "packings_relaxed_with_the_potential": 236, "DFT's_other_packings_above_it_eV_per_molecule": [0.04, 0.06, 0.2]}, {"molecules_per_nm²": 4.35, "area_per_molecule_Å²": 23.0, "molecules_in_the_cell": 1, "k_points": "8×10", "energy_of_the_equation_per_molecule_eV": {"rev-vdW-DF2": -3.98, "r²SCAN+rVV10": -4.2, "optB88-vdW": -4.52, "BEEF-vdW": -3.53}, "energy_per_area_in_rev-vdW-DF2_eV_per_nm²": -17.3, "change_of_work_function_eV": {"rev-vdW-DF2": -2.5, "r²SCAN+rVV10": -2.71, "optB88-vdW": -2.46, "BEEF-vdW": -2.41}, "work_function_of_the_clean_slab_eV": {"rev-vdW-DF2": 4.98, "r²SCAN+rVV10": 5.01, "optB88-vdW": 4.99, "BEEF-vdW": 5.01}, "tilt_of_each_tail_degrees": [38], "thickness_Å": 15.3, "gauche_bonds_within_the_cell's_tails": 0, "each_molecule's_bonds_to_the_face_Å": ["O–Ta 2.10, O–Ta 2.17"], "packings_relaxed_with_the_potential": 236, "DFT's_other_packings_above_it_eV_per_molecule": [0.0, 0.11, 0.15]}, {"molecules_per_nm²": 3.72, "area_per_molecule_Å²": 26.8, "molecules_in_the_cell": 2, "k_points": "4×9", "energy_of_the_equation_per_molecule_eV": {"rev-vdW-DF2": -3.92, "r²SCAN+rVV10": -4.24, "optB88-vdW": -4.41, "BEEF-vdW": -3.25}, "energy_per_area_in_rev-vdW-DF2_eV_per_nm²": -14.6, "change_of_work_function_eV": {"rev-vdW-DF2": -2.33, "r²SCAN+rVV10": -2.53, "optB88-vdW": -2.31, "BEEF-vdW": -2.27}, "work_function_of_the_clean_slab_eV": {"rev-vdW-DF2": 5.02, "r²SCAN+rVV10": 5.0, "optB88-vdW": 4.98, "BEEF-vdW": 5.0}, "tilt_of_each_tail_degrees": [50, 51], "thickness_Å": 13.0, "gauche_bonds_within_the_cell's_tails": 0, "each_molecule's_bonds_to_the_face_Å": ["O–Ta 2.28, O–Ta 2.28, O–Ta 2.30, O–Ta 2.31", "O–Ta 2.23, O–Ta 2.24, O–Ta 2.49"], "packings_relaxed_with_the_potential": 234, "DFT's_other_packings_above_it_eV_per_molecule": [0.07, 0.07, 0.16, 0.24]}], "between_the_densities": {"molecules_per_nm²_with_the_lowest_energy_per_molecule": {"rev-vdW-DF2": 4.35, "r²SCAN+rVV10": 3.72, "optB88-vdW": 4.35, "BEEF-vdW": 4.35}, "one_density_is_within_0.05_eV_of_the_lowest_in_every_method": true, "energy_of_each_added_molecule_eV": {"from 3.72 to 4.35 per nm²": {"rev-vdW-DF2": -4.3, "r²SCAN+rVV10": -4.0, "optB88-vdW": -5.2, "BEEF-vdW": -5.2}, "from 4.35 to 5.21 per nm²": {"rev-vdW-DF2": -3.1, "r²SCAN+rVV10": -3.5, "optB88-vdW": -3.4, "BEEF-vdW": -0.6}}, "note": "An added molecule's energy is a small difference between two layers, which magnifies their errors several times."}, "structure_of_one_layer": {"molecules_per_nm²": 4.35, "cell_Å": [[4.754, 2.689, 0.0], [-3.803, 2.689, 0.0], [0.0, 0.0, 42.0]], "atoms_Å": ["Ta 0.95 1.34 1.00 held", "Ta 1.90 2.69 3.33 held", "Ta -1.89 1.37 5.65", "Ta -0.95 2.69 8.12", "Ta 0.00 4.03 1.00 held", "Ta 0.00 0.00 3.33 held", "Ta 0.94 1.32 5.65", "Ta 1.90 2.69 7.73", "Ta -1.90 1.34 1.00 held", "Ta -0.95 2.69 3.33 held", "Ta -0.00 4.03 5.66", "Ta -0.02 -0.02 8.10", "O 3.63 5.50 10.21", "P 2.40 5.04 11.01", "O 1.05 5.23 10.26", "O 2.60 3.52 11.44", "C 2.28 6.00 12.52", "C 3.54 5.99 13.39", "C 3.44 7.01 14.52", "C 4.65 7.00 15.46", "C 4.57 8.09 16.54", "C 5.76 8.09 17.50", "C 5.68 9.18 18.56", "C 6.88 9.18 19.52", "C 6.79 10.26 20.60", "C 8.04 10.33 21.47", "C 7.98 11.45 22.50", "O 9.23 11.67 23.18", "H 3.38 3.08 10.97", "H 1.39 5.65 13.08", "H 2.06 7.03 12.18", "H 4.42 6.21 12.76", "H 3.69 4.98 13.81", "H 3.33 8.02 14.07", "H 2.52 6.83 15.11", "H 5.58 7.13 14.88", "H 4.73 6.01 15.95", "H 4.50 9.08 16.04", "H 3.63 7.97 17.11", "H 5.83 7.10 17.99", "H 6.70 8.20 16.92", "H 5.60 10.17 18.07", "H 4.75 9.06 19.14", "H 6.98 8.19 19.99", "H 7.81 9.33 18.93", "H 6.62 11.24 20.12", "H 5.91 10.06 21.24", "H 8.93 10.50 20.84", "H 8.20 9.36 21.99", "H 7.17 11.25 23.24", "H 7.75 12.41 22.01", "H 9.46 10.87 23.68"]}, "run_times": ["rev-vdW-DF2 relaxation of a molecule in VASP, with the learned potential PET-MAD-S choosing the steps, 4 runs (41 atoms): 391 to 635 s each on 32 vCPUs (AMD EPYC).", "single points of a molecule in VASP, in rev-vdW-DF2, optB88-vdW, BEEF-vdW (41 atoms): 490 s on 32 vCPUs (AMD EPYC).", "single points of a molecule in VASP, in r²SCAN+rVV10 (41 atoms): 431 s on 32 vCPUs (AMD EPYC).", "rev-vdW-DF2 relaxation of a molecule in VASP, with the learned potential PET-MAD-S choosing the steps (2 atoms): 160 s on 8 vCPUs (AMD EPYC).", "single points of a molecule in VASP, in rev-vdW-DF2, optB88-vdW, BEEF-vdW (2 atoms): 206 s on 8 vCPUs (AMD EPYC).", "single points of a molecule in VASP, in r²SCAN+rVV10 (2 atoms): 183 s on 8 vCPUs (AMD EPYC).", "search over packings with the learned potential PET-MAD-S and D3, 12 runs (44 to 108 atoms): 200 to 1,019 s each on 32 vCPUs (AMD EPYC, Intel Xeon).", "rev-vdW-DF2 relaxation in VASP, with the learned potential PET-MAD-S choosing the steps, 13 runs (52 to 108 atoms): 839 to 5,552 s each on 32 vCPUs (AMD EPYC, Intel Xeon).", "rev-vdW-DF2 relaxation in VASP, with the learned potential PET-MAD-S choosing the steps, 8 runs (12 to 28 atoms): 560 to 1,722 s each on 16 vCPUs (AMD EPYC, Intel Xeon).", "single points in VASP, in rev-vdW-DF2, optB88-vdW, BEEF-vdW, 5 runs (52 to 108 atoms): 2,155 to 3,453 s each on 32 vCPUs (AMD EPYC).", "single points in VASP, in rev-vdW-DF2, optB88-vdW, BEEF-vdW, 5 runs (12 to 28 atoms): 1,809 to 4,325 s each on 16 vCPUs (AMD EPYC, Intel Xeon).", "single points in VASP, in r²SCAN+rVV10, 6 runs (12 to 108 atoms): 2,845 to 7,466 s each on 32 vCPUs (AMD EPYC, Intel Xeon).", "single points in VASP, in rev-vdW-DF2, with spin, 3 runs (52 to 108 atoms): 862 to 1,073 s each on 32 vCPUs (AMD EPYC, Intel Xeon).", "search over packings with the learned potential PET-MAD-S and D3, 6 runs (24 to 52 atoms): 95 to 671 s each on 16 vCPUs (AMD EPYC, Intel Xeon)."]}